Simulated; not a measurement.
{"material": "P6₃/mmc Ti₂AlC(0001) on I4/mcm SrS₂(100)", "family": "metals on semiconductors and insulators", "design": {"substrate": "SrS2", "film": "Ti2AlC", "fit": 1}, "method": "One abrupt interface between two stoichiometric slabs in vacuum, at 0 K, with the film strained to the substrate. Indices are on the axes of each space group's standard setting. Each crystal was relaxed beforehand in r²SCAN+rVV10 in VASP. The learned potential PET-MAD ranked its faces and endings, and with D3 chose the arrangement, and but for magnetic metals and some other magnets set the film's thinning and inner displacements and each slab's far face, which DFT holds as they are. r²SCAN+rVV10 in our DFT code (PAW, 480 eV, dipole correction) relaxed up to 6 Å on each side of the interface, and the same atoms of each slab alone, for up to three pairs of endings. The values are those of the pair with the highest work of separation less the cost of its two cuts, which is the potential's less what the bare slabs gain in DFT. Band edges are those of the unstrained bulk crystals in HSE06, plus any spin–orbit shift from r²SCAN in VASP, lined up by the atoms' potentials in each slab's middle, and followed to the interface along any field there.", "check_against_measurements": {"summary": "The barriers were compared with published measurements on 249 pairs, whatever face was measured and with a pair's two barriers related by its measured gap, and were 0.45 eV off for electrons and 0.53 for holes (root mean square), with the largest misses on wide gaps. Their differences between two substrates under one metal beat predicting none, though for electrons only narrowly without the gaps of over 5 eV, but those between two metals on one substrate didn't: they were 0.44 eV off against 0.38, though 70% of those measured at 0.2 eV or more had the right sign. The works were compared with those of 62 pairs, mostly from liquid drops on ceramics or glass and then raised by 28% (the median by which the solid metals' calculated surface energies exceed their liquids' measured surface tensions), and were 0.76 J/m² too high on average, most of all on nitrides, SiC and diamond, and their differences were worse than predicting none (1.04 against 0.54 J/m²). The dipole is unchecked. Where two metals' barriers were calculated to differ by 0.65 eV or more, the measured difference was typically a third of that, so a ranking of metals is the calculation's, and may not hold in real contacts. The 25 electron barriers that were calculated at 0.6 eV or less, with 1.5 eV or more for holes, were 0.5 eV too low on average. About a fifth of the library was added after this comparison: most of its magnets, ordered alloys and semimetals, every crystal of over 24 atoms, and those with Pr, Nd or a noble gas. Eleven electron barriers with those metals, seven of them Cr's, were then 0.77 eV off, or 0.43 without Cr on BN, which was 2.2 eV too low. Three more were stopped unfinished.", "properties": {"electron barrier": {"bar": "missed, with an error in a change of substrate of 0.63 eV, against a bar of 0.40 and 1.31 for predicting no change", "least_change_taken_as_resolved": "0.65 eV"}, "hole barrier": {"bar": "missed, with an error in a change of substrate of 0.80 eV, against a bar of 0.40 and 1.71 for predicting no change", "least_change_taken_as_resolved": "0.8 eV"}}, "failed": {"a barrier's change between two metals on one substrate": "an error of 0.44 eV, against a bar of 0.40 and 0.38 for predicting no change", "work of separation": "an error in a change of 1.04 J/m², against a bar of 0.45 and 0.54 for predicting no change"}}, "known_limit": "Against measurements of liquid metals on crystals with a gap, this method's works of separation did worse than predicting no change. They are those of ideal, clean faces, and can be many times the measured ones, above all on diamond, SiC and nitrides. Our DFT code often warns that a k-mesh, which is shifted off Γ, lacks the crystal's symmetry. For 107 bulk crystals with that warning, the HSE06 gaps were within 0.1 eV of VASP's. Its effect on the slabs is untested.", "warnings": ["Nothing tests how far the two crystals would react in time, or whether this interface could be grown. Other faces, endings or oxygen contents can give very different values."], "caution": "Some of these results are doubtful; see the notes after them.", "substrate": {"formula": "SrS2", "space_group": "I4/mcm", "lattice_lengths_A": [6.103, 6.103, 7.635], "face": "(100)", "cells_in_the_ending": 1, "outer_planes_before_relaxing": "S₂, Sr₂ at 0.7 Å, S₂ at 1.5 Å", "on_the_relaxed_bare_face": "each element's outermost atom lies at a depth of 0.0 Å for S and 0.9 Å for Sr", "hse06_gap_eV": 2.38, "r2scan_rvv10_gap_without_spin_orbit_coupling_eV": 1.68, "spin_orbit_coupling_included": true, "bare_ionisation_energy_eV": 4.91, "bare_electron_affinity_eV": 2.53}, "film": {"formula": "Ti2AlC", "space_group": "P6_3/mmc", "lattice_lengths_A": [3.052, 3.052, 13.682], "face": "(0001)", "cells_in_the_ending": 1, "outer_planes_before_relaxing": "Al, Ti at 2.3 Å", "on_the_relaxed_bare_face": "each element's outermost atom lies at a depth of 0.0 Å for Al, 2.3 Å for Ti and 3.4 Å for C", "note": "The lattice lengths are the unstrained crystal's, and the bare levels the strained film's.", "bare_work_function_eV": 4.23}, "fit": "12 cells of Ti₂AlC(0001) on 2 of SrS₂(100), with [11-20] along [010], in 93.2 Å² and 168 atoms; the film is strained by +0.0% and −3.7% in the plane and +1.1% along its normal", "values": {"electron_barrier_eV": 1.43, "hole_barrier_eV": 0.95, "work_of_separation_J_per_m2": 1.7, "shortest_distance_across_A": 2.27, "interface_dipole_eV": 0.27}, "standard_errors": {}, "definitions": {"electron_barrier_eV": "The substrate's conduction edge less the Fermi level.", "hole_barrier_eV": "The Fermi level less the substrate's valence edge.", "work_of_separation_J_per_m2": "The energy to part the interface into two relaxed slabs, with the film still strained.", "shortest_distance_across_A": "The shortest distance between an atom of the substrate and one of the film.", "interface_dipole_eV": "How far joining raises the film's levels against the substrate's, from where a common vacuum level puts them."}, "search": ["the learned potential PET-MAD, with D3's dispersion, relaxed 32 placings of 2 pairs of endings, and has a work of separation of 1.63 J/m² for this one", "SrS₂ ends, before relaxing and in one cell of its face, in S₂, Sr₂ at 0.7 Å, S₂ at 1.5 Å", "Ti₂AlC ends, before relaxing and in one cell of its face, in Al, Ti at 2.3 Å"], "other_endings": [], "bonding": "shortest distance across 2.27 Å (Al–S, the film's atom first); contacts within 1.17 times their covalent radii and 0.7 Å of both atoms' shortest: Al–S 11.8 per nm² at 2.27–2.41 Å", "structure": {"cell_A": [[6.103, 0.0, 0.0], [0.0, 15.271, 0.0], [0.0, 0.0, 44.8]], "symbols": "S S Sr Sr S S S S Sr Sr S S S S Sr Sr S S S S Sr Sr S S S S Sr Sr S S S S Sr Sr S S S S Sr Sr S S S S Sr Sr S S S S Sr Sr S S S S Sr Sr S S S S Sr Sr S S S S Sr Sr S S Ti C Ti Al Ti C Ti Al Ti C Ti Al Ti C Ti Al Ti C Ti Al Ti C Ti Al Ti C Ti Al Ti C Ti Al Ti C Ti Al Ti C Ti Al Ti C Ti Al Ti C Ti Al Ti C Ti Al Ti C Ti Al Ti C Ti Al Ti C Ti Al Ti C Ti Al Ti C Ti Al Ti C Ti Al Ti C Ti Al Ti C Ti Al Ti C Ti Al Ti C Ti Al Ti C Ti Al", "substrate_atoms": 72, "positions_from_the_learned_potential_A": [[0.89, 0.0, 7.04], [5.22, 3.82, 7.04], [3.06, 5.73, 7.94], [3.05, 1.91, 7.94], [5.44, 7.64, 8.47], [0.67, 3.82, 8.48], [3.75, 3.82, 10.16], [2.35, 0.0, 10.16], [0.0, 1.91, 10.86], [0.0, 5.73, 10.86], [2.28, 3.82, 11.66], [3.83, 7.64, 11.66], [0.74, 0.0, 13.19], [5.36, 3.82, 13.19], [3.05, 5.73, 13.94], [3.05, 1.91, 13.94], [5.36, 7.64, 14.68], [0.74, 3.82, 14.68], [3.79, 3.82, 16.25], [2.31, 0.0, 16.25], [0.0, 1.91, 16.99], [0.0, 5.73, 16.99], [2.31, 3.82, 17.73], [3.79, 7.64, 17.73], [0.71, 0.01, 19.28], [5.32, 3.81, 19.35], [2.98, 5.76, 20.08], [3.01, 1.85, 20.12], [5.26, 7.52, 20.67], [0.75, 3.84, 20.8], [3.9, 3.82, 22.57], [2.31, 0.02, 22.47], [0.19, 1.87, 22.97], [0.15, 5.83, 23.0], [2.39, 3.79, 24.07], [4.73, 8.15, 24.63], [0.89, 7.64, 7.04], [5.22, 11.45, 7.04], [3.06, 13.36, 7.94], [3.05, 9.55, 7.94], [5.44, 0.0, 8.47], [0.67, 11.46, 8.48], [3.75, 11.45, 10.16], [2.35, 7.64, 10.16], [0.0, 9.54, 10.86], [0.0, 13.36, 10.86], [2.28, 11.45, 11.66], [3.83, 0.0, 11.66], [0.74, 7.64, 13.19], [5.36, 11.45, 13.19], [3.05, 13.36, 13.94], [3.05, 9.54, 13.94], [5.36, 15.27, 14.68], [0.74, 11.45, 14.68], [3.79, 11.45, 16.25], [2.31, 7.64, 16.25], [0.0, 9.54, 16.99], [0.0, 13.36, 16.99], [2.31, 11.45, 17.73], [3.79, 15.27, 17.73], [0.7, 7.64, 19.24], [5.4, 11.46, 19.25], [3.13, 13.4, 20.18], [3.09, 9.55, 20.13], [5.32, 0.06, 20.77], [0.9, 11.54, 20.62], [3.92, 11.5, 22.5], [2.29, 7.59, 22.37], [0.05, 9.56, 22.5], [0.12, 13.34, 22.84], [1.65, 10.26, 24.94], [4.73, 0.02, 24.8], [3.16, 12.7, 37.76], [3.17, 11.0, 36.58], [1.64, 11.84, 35.42], [3.16, 12.68, 33.15], [1.64, 11.84, 30.87], [3.16, 11.0, 29.69], [3.17, 12.72, 28.53], [1.63, 12.13, 26.29], [4.69, 15.25, 37.76], [4.69, 13.54, 36.58], [3.17, 14.38, 35.42], [4.69, 15.22, 33.15], [3.17, 14.38, 30.89], [4.7, 13.55, 29.73], [4.7, 15.25, 28.59], [3.04, 14.42, 26.26], [0.11, 12.7, 37.76], [0.12, 11.0, 36.58], [4.69, 11.84, 35.42], [0.11, 12.68, 33.15], [4.69, 11.83, 30.86], [0.12, 11.0, 29.69], [0.11, 12.72, 28.55], [4.69, 11.89, 26.36], [1.64, 15.25, 37.76], [1.64, 13.54, 36.58], [0.12, 14.38, 35.42], [1.64, 15.22, 33.15], [0.12, 14.38, 30.89], [1.64, 13.55, 29.72], [1.65, 15.27, 28.55], [0.23, 14.42, 26.32], [3.16, 2.52, 37.76], [3.17, 0.82, 36.58], [1.64, 1.66, 35.42], [3.16, 2.5, 33.15], [1.65, 1.66, 30.9], [3.17, 0.82, 29.73], [3.18, 2.52, 28.54], [1.63, 1.75, 26.39], [4.69, 5.07, 37.76], [4.69, 3.36, 36.58], [3.17, 4.2, 35.42], [4.69, 5.04, 33.15], [3.17, 4.2, 30.89], [4.7, 3.36, 29.73], [4.69, 5.05, 28.55], [3.14, 4.22, 26.25], [0.11, 2.52, 37.76], [0.12, 0.82, 36.58], [4.69, 1.66, 35.42], [0.11, 2.5, 33.15], [4.69, 1.66, 30.9], [0.12, 0.82, 29.74], [0.12, 2.52, 28.58], [4.73, 1.85, 26.37], [1.64, 5.07, 37.76], [1.64, 3.36, 36.58], [0.12, 4.2, 35.42], [1.64, 5.04, 33.15], [0.12, 4.21, 30.89], [1.65, 3.35, 29.74], [1.64, 5.04, 28.57], [0.12, 4.22, 26.29], [3.16, 7.61, 37.76], [3.17, 5.91, 36.58], [1.64, 6.75, 35.42], [3.16, 7.59, 33.15], [1.64, 6.75, 30.87], [3.17, 5.9, 29.71], [3.16, 7.6, 28.54], [1.62, 6.73, 26.44], [4.69, 10.16, 37.76], [4.69, 8.45, 36.58], [3.17, 9.29, 35.42], [4.69, 10.13, 33.15], [3.17, 9.3, 30.86], [4.69, 8.45, 29.71], [4.69, 10.15, 28.5], [3.3, 9.2, 26.22], [0.11, 7.61, 37.76], [0.12, 5.91, 36.58], [4.69, 6.75, 35.42], [0.11, 7.59, 33.15], [4.69, 6.75, 30.88], [0.11, 5.89, 29.72], [0.11, 7.6, 28.56], [4.73, 6.61, 26.35], [1.64, 10.16, 37.76], [1.64, 8.45, 36.58], [0.12, 9.29, 35.42], [1.64, 10.13, 33.15], [0.11, 9.3, 30.87], [1.64, 8.46, 29.7], [1.64, 10.17, 28.54], [0.01, 9.2, 26.27]], "relaxed_positions_A": [[0.89, 0.0, 7.04], [5.22, 3.82, 7.04], [3.06, 5.73, 7.94], [3.05, 1.91, 7.94], [5.44, 7.64, 8.47], [0.67, 3.82, 8.48], [3.75, 3.82, 10.16], [2.35, 0.0, 10.16], [0.0, 1.91, 10.86], [0.0, 5.73, 10.86], [2.28, 3.82, 11.66], [3.83, 7.64, 11.66], [0.74, 0.0, 13.19], [5.36, 3.82, 13.19], [3.05, 5.73, 13.94], [3.05, 1.91, 13.94], [5.36, 7.64, 14.68], [0.74, 3.82, 14.68], [3.79, 3.82, 16.25], [2.31, 0.0, 16.25], [0.0, 1.91, 16.99], [0.0, 5.73, 16.99], [2.31, 3.82, 17.73], [3.79, 7.64, 17.73], [0.7, 0.04, 19.28], [5.37, 3.84, 19.33], [3.01, 5.77, 20.07], [3.07, 1.95, 20.11], [5.23, 7.62, 20.63], [0.79, 3.88, 20.79], [3.96, 3.94, 22.5], [2.45, 0.16, 22.39], [0.24, 1.99, 23.02], [0.17, 5.95, 22.95], [2.44, 4.21, 23.99], [4.69, 8.02, 24.56], [0.89, 7.64, 7.04], [5.22, 11.45, 7.04], [3.06, 13.36, 7.94], [3.05, 9.55, 7.94], [5.44, 0.0, 8.47], [0.67, 11.46, 8.48], [3.75, 11.45, 10.16], [2.35, 7.64, 10.16], [0.0, 9.54, 10.86], [0.0, 13.36, 10.86], [2.28, 11.45, 11.66], [3.83, 0.0, 11.66], [0.74, 7.64, 13.19], [5.36, 11.45, 13.19], [3.05, 13.36, 13.94], [3.05, 9.54, 13.94], [5.36, 15.27, 14.68], [0.74, 11.45, 14.68], [3.79, 11.45, 16.25], [2.31, 7.64, 16.25], [0.0, 9.54, 16.99], [0.0, 13.36, 16.99], [2.31, 11.45, 17.73], [3.79, 15.27, 17.73], [0.66, 7.63, 19.18], [5.35, 11.49, 19.54], [3.09, 13.58, 20.05], [2.97, 9.44, 19.93], [5.34, 0.07, 20.81], [0.95, 11.64, 20.79], [4.51, 11.69, 23.94], [2.3, 7.79, 22.22], [-0.0, 9.6, 22.58], [0.4, 13.55, 23.02], [1.63, 10.12, 25.0], [4.76, -0.01, 24.9], [3.16, 12.59, 37.79], [3.17, 10.89, 36.62], [1.64, 11.73, 35.46], [3.16, 12.57, 33.19], [1.64, 11.74, 30.86], [3.15, 10.91, 29.67], [3.16, 12.64, 28.51], [1.62, 12.05, 26.31], [4.69, 15.13, 37.79], [4.69, 13.43, 36.62], [3.17, 14.27, 35.46], [4.69, 15.11, 33.19], [3.16, 14.28, 30.89], [4.69, 13.45, 29.72], [4.69, 15.18, 28.6], [3.01, 14.33, 26.26], [0.11, 12.59, 37.79], [0.11, 10.89, 36.62], [4.69, 11.73, 35.46], [0.11, 12.57, 33.19], [4.68, 11.73, 30.85], [0.11, 10.9, 29.68], [0.1, 12.63, 28.53], [4.65, 11.73, 26.21], [1.64, 15.13, 37.79], [1.64, 13.43, 36.62], [0.12, 14.27, 35.46], [1.64, 15.11, 33.19], [0.11, 14.28, 30.89], [1.64, 13.45, 29.72], [1.65, 15.19, 28.59], [0.27, 14.35, 26.37], [3.16, 2.41, 37.79], [3.17, 0.71, 36.62], [1.64, 1.55, 35.46], [3.16, 2.39, 33.19], [1.65, 1.56, 30.93], [3.17, 0.73, 29.77], [3.18, 2.43, 28.58], [1.66, 1.65, 26.46], [4.69, 4.95, 37.79], [4.69, 3.25, 36.62], [3.17, 4.09, 35.46], [4.69, 4.93, 33.19], [3.17, 4.12, 30.92], [4.69, 3.27, 29.78], [4.69, 4.94, 28.58], [3.14, 4.13, 26.26], [0.11, 2.41, 37.79], [0.11, 0.71, 36.62], [4.69, 1.55, 35.46], [0.11, 2.39, 33.19], [4.69, 1.57, 30.92], [0.11, 0.73, 29.78], [0.12, 2.43, 28.62], [4.72, 1.82, 26.39], [1.64, 4.95, 37.79], [1.64, 3.25, 36.62], [0.12, 4.09, 35.46], [1.64, 4.93, 33.19], [0.11, 4.12, 30.92], [1.65, 3.26, 29.79], [1.64, 4.93, 28.6], [0.13, 4.17, 26.32], [3.16, 7.5, 37.79], [3.17, 5.8, 36.62], [1.64, 6.64, 35.46], [3.16, 7.48, 33.19], [1.64, 6.67, 30.89], [3.16, 5.81, 29.74], [3.16, 7.49, 28.52], [1.6, 6.62, 26.43], [4.69, 10.04, 37.79], [4.69, 8.34, 36.62], [3.17, 9.18, 35.46], [4.69, 10.02, 33.19], [3.16, 9.21, 30.85], [4.68, 8.36, 29.7], [4.68, 10.05, 28.47], [3.28, 9.0, 26.21], [0.11, 7.5, 37.79], [0.11, 5.8, 36.62], [4.69, 6.64, 35.46], [0.11, 7.48, 33.19], [4.68, 6.67, 30.89], [0.11, 5.81, 29.75], [0.11, 7.5, 28.56], [4.79, 6.55, 26.35], [1.64, 10.04, 37.79], [1.64, 8.34, 36.62], [0.12, 9.18, 35.46], [1.64, 10.02, 33.19], [0.11, 9.21, 30.86], [1.64, 8.37, 29.71], [1.63, 10.07, 28.51], [-0.04, 9.04, 26.26]], "largest_force_eV_per_A": 0.059}, "notes_on_the_results": {"warnings": ["The joined cell has rearranged, moving an atom of S in SrS₂ by 1.9 Å, and another search could end elsewhere.", "The crystals have begun to react or mix, and the values include that. These atoms have lost at least half of their shortest bonds to their own crystal, and are bonded to the other: 4 S of SrS₂ (from S to Al)."]}, "run_times": ["structure search with the learned potential PET-MAD and D3 (168 atoms): 343 s on 16 vCPUs (AMD EPYC).", "r²SCAN+rVV10 potentials and edges of a bulk crystal in our DFT code (6 atoms): 5 s on 16 vCPUs (AMD EPYC).", "HSE06 band edges of a bulk crystal in our DFT code (6 atoms): 10 s on 16 vCPUs (AMD EPYC).", "r²SCAN+rVV10 relaxation of a slab in our DFT code, 3 runs (72 to 168 atoms): 97 to 1,099 s each on 16 vCPUs (AMD EPYC, Intel Xeon).", "r²SCAN+rVV10 single point of a slab in our DFT code, 3 runs (72 to 168 atoms): 44 to 430 s each on 16 vCPUs (AMD EPYC, Intel Xeon)."]}